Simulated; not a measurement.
{"formula": "Ca2TeAt2", "space_group": "P-3m1", "property": "band gap", "method": {"name": "HSE06, without phonons or spin–orbit coupling, but for the values that name the coupling", "program": "dft", "known_error": "We have no test against measurement on compounds of Po or At, and in our tests on 56 of Tl, Pb or Bi, HSE06 without spin–orbit coupling missed the measured gap by 0.5 eV on average, and was usually too wide."}, "notes": ["The change that spin–orbit coupling makes to the gap is from HSE06 made self-consistent with it.", "In our tests on 16 gaps under 4 eV, HSE06 with the coupling was 0.2 eV narrower than measured on average, and it can be 1 eV narrower in an ionic crystal.", "The remaining notes are on the crystal's structure and ground state.", "Nearly all the compounds of At from which the hull is built are copies of like elements' compounds, so a missing competing phase is likelier than usual.", "Spin–orbit coupling, left out unless a result names it, is strong in At. In our r²SCAN tests it raised four astatides' formation energies by 0.2 eV per At atom, lowered KAtF₄'s by as much, and narrowed the astatides' gaps by up to 0.9 eV."], "values": {"band_gap_eV": 3.2, "gap_type": "indirect", "valence_top_at": "Γ", "conduction_bottom_at": "M", "least_direct_gap_eV": 3.88, "least_direct_gap_at": "Γ", "band_gap_with_spin_orbit_eV": 2.46, "least_direct_gap_with_spin_orbit_eV": 3.13}, "structure": {"cell": {"a": 4.516, "c": 10.926}, "sites": [["Ca", "2d", "1/3", "2/3", 0.1671], ["Te", "1a", 0, 0, 0], ["At", "2d", "1/3", "2/3", 0.6603]], "relaxed_in": "r²SCAN+rVV10", "starting_structure": "a guess, made by putting other elements into another crystal's structure, with its cell estimated from like compounds, by learned potentials and a fit to DFT's volumes"}, "ground_state": {"method": "r²SCAN+rVV10", "program": "dft", "energy_above_hull_meV_per_atom": 2, "band_gap_eV": 2.71, "band_gap_with_spin_orbit_eV": 2.03, "magnetic_order": "none"}, "notes_on_the_results": {"notes": ["The remaining notes are on the crystal's structure and ground state.", "The crystal's relaxation began in space group C2/m with 5 atoms in the primitive cell, and ended within 0.03 Å of the higher symmetry of space group P-3m1."]}, "run_times": {"this_property": ["HSE06 single point with band energies, 2 runs (5 atoms): 12 s (30 k-points, bands at 1 k-point) and 39 s (50 k-points, bands at 6 k-points) on 16 vCPUs (Intel Xeon).", "HSE06+SOC single point with band energies (5 atoms, 30 k-points, bands at 1 k-point): 2.0 min on 16 vCPUs (Intel Xeon).", "Together these used 46 vCPU-minutes."]}}